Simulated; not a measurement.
{"series": "Pairs of an interstitial O with a defect on a site of In in bixbyite In2O3, at the charge 0", "what_changes": "the partner", "about": "These values are gathered from the members' own records, and the series may have further members that aren't given here. A pair of members is compared in the methods that have both. The methods disagree on it if two put it in opposite orders, each by more than any stated margin, and it's otherwise too close to tell if one is within that margin. Signs are counted likewise. A percentage is null where the mean size is within the margin. Agreement between methods doesn't show that they're right.", "quantities": [{"quantity": "the relaxation volume, in Å³", "methods_and_checks": ["Plane-wave PAW DFT, from supercells' stresses, with each method on its own lattice. Against measurements, and as a share of their mean size, HSE06 missed the volumes of 12 dopants in Si, Ge, GaAs and diamond by 20% on average, the pressure shifts of 16 levels in Si, Ge, GaAs and InP by 19%, and the traceless dipoles of 6 defects in Si and diamond by 26%, with every clear sign right. Most of those levels' shifts are largely the band's own. No other host was checked, and so no oxide or nitride."], "members": [{"member": "Ga on a site of In", "HSE06": -0.2, "DD-r²SCAN": -0.5, "r²SCAN": -0.6}, {"member": "Mo on a site of In", "HSE06": 1.7, "DD-r²SCAN": 1.7, "r²SCAN": 1.8}], "agreement": {"margin": 0.7, "all methods": {"on_each_member's_sign": {"agree": 1, "disagree": 0, "too_close_to_tell": 1}, "on_each_pair's_order": {"agree": 1, "disagree": 0}}, "DD-r²SCAN against HSE06": {"on_each_member's_sign": {"agree": 1, "disagree": 0, "too_close_to_tell": 1}, "on_each_pair's_order": {"agree": 1, "disagree": 0}, "mean_difference": -0.15, "mean_absolute_difference_as_percent_of_the_mean_size": 15.8, "mean_absolute_difference_in_changes_between_members_as_percent_of_their_mean_size": 15.8}, "r²SCAN against HSE06": {"on_each_member's_sign": {"agree": 1, "disagree": 0, "too_close_to_tell": 1}, "on_each_pair's_order": {"agree": 1, "disagree": 0}, "mean_difference": -0.15, "mean_absolute_difference_as_percent_of_the_mean_size": 26.3, "mean_absolute_difference_in_changes_between_members_as_percent_of_their_mean_size": 26.3}}}]}